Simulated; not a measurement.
{"formula": "AgBi4F13", "space_group": "I-4", "property": "Bader charges", "method": {"name": "r²SCAN, with Bader's analysis of the density", "program": "our DFT code", "known_error": "In our tests on over 100 crystals, our DFT code's and VASP's mean charges of an element differed by 0.01 e in the median, and by about 0.3 e at most, in perchlorates, where our DFT code's match a calculation with all the electrons."}, "notes": ["A Bader charge is not an oxidation state: in a salt it's usually smaller, and in an alloy it also counts how the atoms share the space.", "Our own script averages the atoms' charges, and gives any maximum of the density on a bond between two like atoms of a non-metal or metalloid to those atoms.", "The values leave out spin–orbit coupling.", "The remaining notes are on the crystal's structure and ground state.", "r²SCAN puts Cu's and Ag's filled d levels too high, so such a compound's gap is typically 1 to 2 eV too narrow, and can close.", "With spin–orbit coupling a gap in r²SCAN is usually too narrow, so it needn't be nearer the real one than the gap without."], "values": {"mean_charges_e": {"Ag": 0.83, "Bi": 2.29, "F": -0.77}, "mean_basin_volumes_Å3": {"Ag": 19.9, "Bi": 16.1, "F": 12.7}}, "structure": {"cell": {"a": 9.093, "c": 6.043}, "sites": [["Ag", "2a", 0, 0, 0], ["Bi", "8g", 0.0618, 0.2976, 0.5095], ["F", "2c", 0, 0.5, 0.25], ["F", "8g", 0.0665, 0.3588, 0.8935], ["F", "8g", 0.0834, 0.8588, 0.6871], ["F", "8g", 0.1204, 0.7704, 0.2765]], "relaxed_in": "r²SCAN", "starting_structure": "a guess, made by putting other elements into another crystal's structure, and relaxing or resizing it with learned potentials"}, "ground_state": {"method": "r²SCAN", "program": "our DFT code", "energy_above_hull_meV_per_atom": 0, "magnetic_order": "none"}, "run_times": {"this_property": ["Our DFT code, r²SCAN single point with Bader charges (18 atoms, 160 k-points): 27 s on 4 vCPUs (AMD EPYC)."]}}